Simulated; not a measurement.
{"material": "P6/mmm NbAu₂(11-20) on Pnnm In₄Se₃(010)", "family": "metals on semiconductors and insulators", "design": {"substrate": "In4Se3", "film": "NbAu2", "fit": 1}, "method": "One abrupt interface between two stoichiometric slabs in vacuum, at 0 K, with the film strained to the substrate. Indices are on the axes of each space group's standard setting. Each crystal was relaxed beforehand in r²SCAN+rVV10 in VASP. The learned potential PET-MAD ranked its faces and endings, and with D3 chose the arrangement, and but for magnetic metals and some other magnets set the film's thinning and inner displacements and each slab's far face, which DFT holds as they are. r²SCAN+rVV10 in our DFT code (PAW, 480 eV, dipole correction) relaxed up to 6 Å on each side of the interface, and the same atoms of each slab alone, for up to three pairs of endings. The values are those of the pair with the highest work of separation less the cost of its two cuts, which is the potential's less what the bare slabs gain in DFT. Band edges are those of the unstrained bulk crystals in HSE06, plus any spin–orbit shift from r²SCAN in VASP, lined up by the atoms' potentials in each slab's middle, and followed to the interface along any field there.", "check_against_measurements": {"summary": "The barriers were compared with published measurements on 249 pairs, whatever face was measured and with a pair's two barriers related by its measured gap, and were 0.45 eV off for electrons and 0.53 for holes (root mean square), with the largest misses on wide gaps. Their differences between two substrates under one metal beat predicting none, though for electrons only narrowly without the gaps of over 5 eV, but those between two metals on one substrate didn't: they were 0.44 eV off against 0.38, though 70% of those measured at 0.2 eV or more had the right sign. The works were compared with those of 62 pairs, mostly from liquid drops on ceramics or glass and then raised by 28% (the median by which the solid metals' calculated surface energies exceed their liquids' measured surface tensions), and were 0.76 J/m² too high on average, most of all on nitrides, SiC and diamond, and their differences were worse than predicting none (1.04 against 0.54 J/m²). The dipole is unchecked. Where two metals' barriers were calculated to differ by 0.65 eV or more, the measured difference was typically a third of that, so a ranking of metals is the calculation's, and may not hold in real contacts. The 25 electron barriers that were calculated at 0.6 eV or less, with 1.5 eV or more for holes, were 0.5 eV too low on average. About a fifth of the library was added after this comparison: most of its magnets, ordered alloys and semimetals, every crystal of over 24 atoms, and those with Pr, Nd or a noble gas. Eleven electron barriers with those metals, seven of them Cr's, were then 0.77 eV off, or 0.43 without Cr on BN, which was 2.2 eV too low. Three more were stopped unfinished.", "properties": {"electron barrier": {"bar": "missed, with an error in a change of substrate of 0.63 eV, against a bar of 0.40 and 1.31 for predicting no change", "least_change_taken_as_resolved": "0.65 eV"}, "hole barrier": {"bar": "missed, with an error in a change of substrate of 0.80 eV, against a bar of 0.40 and 1.71 for predicting no change", "least_change_taken_as_resolved": "0.8 eV"}}, "failed": {"a barrier's change between two metals on one substrate": "an error of 0.44 eV, against a bar of 0.40 and 0.38 for predicting no change", "work of separation": "an error in a change of 1.04 J/m², against a bar of 0.45 and 0.54 for predicting no change"}}, "known_limit": "Against measurements of liquid metals on crystals with a gap, this method's works of separation did worse than predicting no change. They are those of ideal, clean faces, and can be many times the measured ones, above all on diamond, SiC and nitrides.", "warnings": ["Only those faces of In₄Se₃ that have small cells were tried, so it may have one of lower energy.", "Nothing tests how far the two crystals would react in time, or whether this interface could be grown. Other faces, endings or oxygen contents can give very different values."], "caution": "Some of these results are doubtful; see the notes after them.", "substrate": {"formula": "In4Se3", "space_group": "Pnnm", "lattice_lengths_A": [12.372, 15.444, 4.085], "face": "(010)", "cells_in_the_ending": 1, "outer_planes_before_relaxing": "InSe, In at 1.7 Å, Se at 2.6 Å", "on_the_relaxed_bare_face": "each element's outermost atom lies at a depth of 0.0 Å for Se and 0.4 Å for In", "hse06_gap_eV": 0.62, "r2scan_rvv10_gap_without_spin_orbit_coupling_eV": 0.45, "spin_orbit_coupling_included": true, "bare_ionisation_energy_eV": 4.86, "bare_electron_affinity_eV": 4.23}, "film": {"formula": "NbAu2", "space_group": "P6/mmm", "lattice_lengths_A": [4.65, 4.65, 2.733], "face": "(11-20)", "cells_in_the_ending": 1, "outer_planes_before_relaxing": "NbAu₂, NbAu₂ at 2.3 Å", "on_the_relaxed_bare_face": "each element's outermost atom lies at a depth of 0.0 Å for Au and 1.2 Å for Nb", "note": "The lattice lengths are the unstrained crystal's, and the bare levels the strained film's.", "bare_work_function_eV": 5.39}, "fit": "5 cells of NbAu₂(11-20) on 2 of In₄Se₃(010), with [1-10-1] along [001], in 101.1 Å² and 159 atoms; the film is strained by −3.6% and −4.7% in the plane and +3.5% along its normal", "values": {"electron_barrier_eV": 0.15, "hole_barrier_eV": 0.48, "work_of_separation_J_per_m2": 0.95, "shortest_distance_across_A": 2.6, "interface_dipole_eV": 1.01}, "standard_errors": {}, "definitions": {"electron_barrier_eV": "The substrate's conduction edge less the Fermi level.", "hole_barrier_eV": "The Fermi level less the substrate's valence edge.", "work_of_separation_J_per_m2": "The energy to part the interface into two relaxed slabs, with the film still strained.", "shortest_distance_across_A": "The shortest distance between an atom of the substrate and one of the film.", "interface_dipole_eV": "How far joining raises the film's levels against the substrate's, from where a common vacuum level puts them."}, "search": ["the learned potential PET-MAD, with D3's dispersion, relaxed 32 placings, and has a work of separation of 0.94 J/m² for this one", "In₄Se₃ ends, before relaxing and in one cell of its face, in InSe, In at 1.7 Å, Se at 2.6 Å", "NbAu₂ ends, before relaxing and in one cell of its face, in NbAu₂, NbAu₂ at 2.3 Å"], "other_endings": [], "bonding": "shortest distance across 2.60 Å (Nb–Se, the film's atom first); contacts within 1.17 times their covalent radii and 0.7 Å of both atoms' shortest: Nb–Se 2.0 per nm² at 2.60–2.66 Å, Nb–In 2.0 per nm² at 2.73–3.31 Å, Au–Se 4.0 per nm² at 2.74–2.94 Å, Au–In 6.9 per nm² at 2.84–3.12 Å", "structure": {"cell_A": [[-8.17, 0.0, 0.0], [-4.085, -12.372, 0.0], [0.0, 0.0, 50.4]], "symbols": "In Se In Se In In Se Se In In Se In Se In In Se In Se In In Se Se In In Se In Se In In Se In Se In In Se Se In In Se In Se In In Se In Se In In Se Se In In Se In Se In In Se In Se In In Se Se In In Se In Se In In Se In Se In In Se Se In In Se In Se In Nb Au Au Nb Au Au Nb Au Au Nb Au Au Nb Au Au Nb Au Au Nb Au Au Nb Au Au Nb Au Au Nb Au Au Nb Au Au Nb Au Au Nb Au Au Nb Au Au Nb Au Au Nb Au Au Nb Au Au Nb Au Au Nb Au Au Nb Au Au Nb Au Au Nb Au Au Nb Au Au Nb Au Au Nb Au Au", "substrate_atoms": 84, "positions_from_the_learned_potential_A": [[-8.17, -1.36, 6.97], [-8.17, -4.22, 6.6], [-6.13, -4.48, 8.23], [-6.13, -1.93, 9.28], [-6.12, -5.86, 10.65], [-8.17, -1.94, 11.11], [-6.12, -10.63, 11.13], [-8.17, -4.49, 11.89], [-6.13, -8.22, 12.18], [-8.16, -11.85, 12.43], [-8.17, -8.05, 13.93], [-6.13, -4.88, 14.29], [-6.13, -1.93, 14.3], [-8.17, -10.59, 14.89], [-8.17, -1.78, 15.97], [-6.13, -10.44, 16.57], [-6.13, -7.49, 16.57], [-8.17, -4.32, 16.93], [-8.17, -0.32, 18.32], [-6.13, -4.2, 18.69], [-8.17, -7.91, 18.96], [-6.13, -1.72, 19.62], [-8.17, -10.38, 19.9], [-6.13, -6.5, 20.26], [-6.13, -10.51, 21.65], [-8.17, -1.3, 22.01], [-8.17, -4.26, 22.02], [-6.13, -7.97, 22.62], [-6.13, -4.41, 23.69], [-8.17, -8.11, 24.29], [-8.17, -11.07, 24.3], [-6.13, -1.87, 24.65], [-6.11, -5.67, 26.17], [-8.17, -2.11, 26.36], [-6.15, -10.6, 26.75], [-8.17, -4.44, 27.5], [-6.3, -8.05, 27.65], [-8.19, -12.04, 27.9], [-8.27, -8.03, 29.47], [-8.27, -10.64, 30.31], [-6.11, -10.12, 31.76], [-3.14, -7.26, 31.6], [-4.09, -1.36, 6.97], [-4.09, -4.22, 6.6], [-2.05, -4.48, 8.23], [-2.04, -1.93, 9.28], [-2.04, -5.86, 10.65], [-4.09, -1.94, 11.11], [-10.2, -10.63, 11.13], [-4.08, -4.49, 11.89], [-10.22, -8.22, 12.18], [-4.07, -11.85, 12.43], [-4.09, -8.05, 13.93], [-2.04, -4.88, 14.29], [-2.04, -1.93, 14.3], [-4.09, -10.59, 14.89], [-4.09, -1.78, 15.97], [-10.21, -10.44, 16.57], [-10.21, -7.49, 16.57], [-4.09, -4.32, 16.93], [-4.09, -0.32, 18.32], [-2.04, -4.2, 18.69], [-4.09, -7.91, 18.96], [-2.04, -1.72, 19.62], [-4.09, -10.38, 19.9], [-10.21, -6.5, 20.26], [-10.21, -10.51, 21.65], [-4.09, -1.3, 22.01], [-4.09, -4.26, 22.02], [-10.21, -7.97, 22.62], [-2.04, -4.41, 23.69], [-4.09, -8.11, 24.29], [-4.09, -11.07, 24.3], [-2.04, -1.87, 24.65], [-2.04, -5.68, 26.15], [-4.08, -2.06, 26.41], [-10.2, -10.62, 26.66], [-4.07, -4.44, 27.48], [-10.14, -8.08, 27.56], [-4.06, -12.08, 27.77], [-4.04, -8.18, 29.29], [-4.19, -10.79, 30.19], [-10.41, -10.29, 31.92], [-7.81, -5.32, 31.73], [-3.22, -6.49, 43.42], [-8.61, -6.94, 43.79], [-6.0, -6.05, 43.8], [-7.72, -5.26, 41.33], [-4.9, -5.69, 41.23], [-9.72, -7.3, 41.22], [-3.22, -6.49, 38.85], [-8.56, -6.91, 38.84], [-6.06, -6.07, 38.85], [-7.77, -5.26, 36.47], [-5.01, -5.73, 36.24], [-9.74, -7.31, 36.46], [-3.94, -3.93, 34.25], [-8.33, -6.96, 34.02], [-5.24, -5.69, 32.62], [-10.58, -8.97, 43.42], [-7.79, -9.41, 43.79], [-5.19, -8.52, 43.8], [-6.9, -7.73, 41.33], [-4.08, -8.16, 41.23], [-8.91, -9.78, 41.22], [-10.58, -8.97, 38.85], [-7.74, -9.39, 38.84], [-5.24, -8.54, 38.85], [-6.94, -7.74, 36.49], [-4.1, -8.15, 36.43], [-9.0, -9.82, 36.51], [-3.07, -6.43, 34.23], [-7.65, -9.59, 34.2], [-5.2, -8.28, 33.89], [-9.76, -11.44, 43.42], [-6.98, -11.89, 43.79], [-4.37, -10.99, 43.8], [-6.09, -10.21, 41.33], [-11.44, -10.64, 41.23], [-8.09, -12.25, 41.22], [-9.76, -11.44, 38.85], [-6.92, -11.86, 38.84], [-4.43, -11.01, 38.85], [-6.09, -10.19, 36.6], [-11.51, -10.65, 36.34], [-8.0, -12.21, 36.27], [-10.52, -8.93, 34.2], [-7.59, -12.15, 32.77], [-5.08, -11.24, 34.15], [-4.86, -1.54, 43.42], [-2.07, -1.99, 43.79], [-7.64, -1.1, 43.8], [-1.18, -0.31, 41.33], [-6.53, -0.74, 41.23], [-3.19, -2.35, 41.22], [-4.86, -1.54, 38.85], [-2.02, -1.97, 38.84], [-7.7, -1.12, 38.85], [-1.15, -0.34, 36.53], [-6.48, -0.72, 36.48], [-3.21, -2.33, 36.49], [-9.91, -11.52, 34.18], [-2.09, -1.78, 34.02], [-7.63, -1.17, 33.89], [-4.04, -4.02, 43.42], [-9.43, -4.46, 43.79], [-6.82, -3.57, 43.8], [-8.54, -2.78, 41.33], [-5.72, -3.21, 41.23], [-2.37, -4.83, 41.22], [-4.04, -4.02, 38.85], [-9.37, -4.44, 38.84], [-6.88, -3.59, 38.85], [-8.53, -2.8, 36.36], [-5.71, -3.23, 36.48], [-2.43, -4.83, 36.48], [-4.92, -1.58, 34.24], [-9.39, -4.4, 33.9], [-6.73, -3.77, 33.95]], "relaxed_positions_A": [[-8.17, -1.36, 6.97], [-8.17, -4.22, 6.6], [-6.13, -4.48, 8.23], [-6.13, -1.93, 9.28], [-6.12, -5.86, 10.65], [-8.17, -1.94, 11.11], [-6.12, -10.63, 11.13], [-8.17, -4.49, 11.89], [-6.13, -8.22, 12.18], [-8.16, -11.85, 12.43], [-8.17, -8.05, 13.93], [-6.13, -4.88, 14.29], [-6.13, -1.93, 14.3], [-8.17, -10.59, 14.89], [-8.17, -1.78, 15.97], [-6.13, -10.44, 16.57], [-6.13, -7.49, 16.57], [-8.17, -4.32, 16.93], [-8.17, -0.32, 18.32], [-6.13, -4.2, 18.69], [-8.17, -7.91, 18.96], [-6.13, -1.72, 19.62], [-8.17, -10.38, 19.9], [-6.13, -6.5, 20.26], [-6.13, -10.51, 21.65], [-8.17, -1.3, 22.01], [-8.17, -4.26, 22.02], [-6.13, -7.97, 22.62], [-6.13, -4.41, 23.69], [-8.17, -8.11, 24.29], [-8.17, -11.07, 24.3], [-6.13, -1.87, 24.65], [-6.12, -5.64, 26.19], [-8.17, -2.06, 26.37], [-6.15, -10.54, 26.77], [-8.18, -4.39, 27.51], [-6.3, -8.0, 27.69], [-8.22, -12.0, 27.85], [-8.26, -8.08, 29.46], [-8.27, -10.74, 30.33], [-6.12, -9.84, 31.69], [-3.47, -7.05, 31.68], [-4.09, -1.36, 6.97], [-4.09, -4.22, 6.6], [-2.05, -4.48, 8.23], [-2.04, -1.93, 9.28], [-2.04, -5.86, 10.65], [-4.09, -1.94, 11.11], [-10.2, -10.63, 11.13], [-4.08, -4.49, 11.89], [-10.22, -8.22, 12.18], [-4.07, -11.85, 12.43], [-4.09, -8.05, 13.93], [-2.04, -4.88, 14.29], [-2.04, -1.93, 14.3], [-4.09, -10.59, 14.89], [-4.09, -1.78, 15.97], [-10.21, -10.44, 16.57], [-10.21, -7.49, 16.57], [-4.09, -4.32, 16.93], [-4.09, -0.32, 18.32], [-2.04, -4.2, 18.69], [-4.09, -7.91, 18.96], [-2.04, -1.72, 19.62], [-4.09, -10.38, 19.9], [-10.21, -6.5, 20.26], [-10.21, -10.51, 21.65], [-4.09, -1.3, 22.01], [-4.09, -4.26, 22.02], [-10.21, -7.97, 22.62], [-2.04, -4.41, 23.69], [-4.09, -8.11, 24.29], [-4.09, -11.07, 24.3], [-2.04, -1.87, 24.65], [-2.05, -5.63, 26.18], [-4.09, -2.04, 26.4], [-10.23, -10.54, 26.66], [-4.08, -4.4, 27.5], [-10.12, -8.01, 27.6], [-4.07, -12.02, 27.78], [-4.05, -8.1, 29.31], [-4.18, -10.75, 30.23], [-10.37, -10.17, 31.92], [-7.8, -5.11, 31.57], [-3.07, -6.37, 43.41], [-8.45, -6.81, 43.78], [-5.85, -5.92, 43.79], [-7.56, -5.13, 41.32], [-4.74, -5.56, 41.22], [-9.57, -7.17, 41.21], [-3.07, -6.37, 38.83], [-8.4, -6.79, 38.83], [-5.9, -5.94, 38.84], [-7.56, -5.12, 36.3], [-4.79, -5.58, 36.34], [-9.51, -7.15, 36.41], [-3.85, -3.85, 34.21], [-8.19, -6.84, 33.94], [-5.6, -5.91, 33.32], [-10.42, -8.84, 43.41], [-7.64, -9.28, 43.78], [-5.03, -8.39, 43.79], [-6.75, -7.6, 41.32], [-3.93, -8.03, 41.22], [-8.75, -9.65, 41.21], [-10.42, -8.84, 38.83], [-7.58, -9.26, 38.83], [-5.09, -8.41, 38.84], [-6.72, -7.6, 36.41], [-3.86, -8.02, 36.47], [-8.85, -9.67, 36.51], [-2.98, -6.3, 34.26], [-7.51, -9.52, 34.17], [-4.99, -8.44, 34.02], [-9.6, -11.31, 43.41], [-6.82, -11.76, 43.78], [-4.21, -10.87, 43.79], [-5.93, -10.08, 41.32], [-11.28, -10.51, 41.22], [-7.93, -12.12, 41.21], [-9.6, -11.31, 38.83], [-6.77, -11.74, 38.83], [-4.27, -10.89, 38.84], [-5.94, -10.06, 36.57], [-11.38, -10.53, 36.29], [-7.86, -12.06, 36.24], [-10.31, -8.76, 34.18], [-7.41, -12.03, 32.71], [-5.0, -11.2, 34.05], [-4.7, -1.42, 43.41], [-1.92, -1.86, 43.78], [-7.48, -0.97, 43.79], [-1.03, -0.18, 41.32], [-6.38, -0.61, 41.22], [-3.03, -2.23, 41.21], [-4.7, -1.42, 38.83], [-1.86, -1.84, 38.83], [-7.54, -0.99, 38.84], [-1.0, -0.21, 36.48], [-6.32, -0.59, 36.46], [-3.06, -2.19, 36.45], [-9.78, -11.4, 34.14], [-1.97, -1.71, 33.93], [-7.54, -1.01, 33.91], [-3.88, -3.89, 43.41], [-9.27, -4.33, 43.78], [-6.67, -3.44, 43.79], [-8.38, -2.65, 41.32], [-5.56, -3.08, 41.22], [-2.21, -4.7, 41.21], [-3.88, -3.89, 38.83], [-9.22, -4.31, 38.83], [-6.72, -3.46, 38.84], [-8.38, -2.66, 36.36], [-5.57, -3.1, 36.42], [-2.23, -4.67, 36.45], [-4.74, -1.43, 34.18], [-9.23, -4.27, 33.88], [-6.61, -3.48, 33.79]], "largest_force_eV_per_A": 0.078}, "notes_on_the_results": {"warnings": ["The joined cell has rearranged, moving an atom of In in In₄Se₃ by 3.4 Å and an atom of Au in NbAu₂ by 1.5 Å, and another search could end elsewhere.", "The crystals have begun to react or mix, and the values include that. These atoms have lost at least half of their shortest bonds to their own crystal, and are bonded to the other: 1 In of In₄Se₃ (from Se to Au)."]}, "run_times": ["structure search with the learned potential PET-MAD and D3 (159 atoms): 374 s on 16 vCPUs (AMD EPYC).", "r²SCAN+rVV10 potentials and edges of a bulk crystal in our DFT code (28 atoms): 11 s on 16 vCPUs (AMD EPYC).", "HSE06 band edges of a bulk crystal in our DFT code (28 atoms): 13 s on 60 vCPUs (AMD EPYC).", "r²SCAN+rVV10 relaxation of a slab in our DFT code, 3 runs (75 to 159 atoms): 118 to 1,859 s each on 16 vCPUs (AMD EPYC, Intel Xeon).", "r²SCAN+rVV10 single point of a slab in our DFT code (159 atoms): 396 s on 60 vCPUs (Intel Xeon).", "r²SCAN+rVV10 single point of a slab in our DFT code, 2 runs (75 to 84 atoms): 106 to 120 s each on 16 vCPUs (AMD EPYC, Intel Xeon)."]}